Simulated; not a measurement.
{"property": "binding of a point defect to a dislocation", "host": "Rh", "host_structure": "fcc", "dislocation": "1/2⟨110⟩ edge dislocation", "burgers_vector": "1/2⟨110⟩, 2.67 Å long", "line": "⟨112⟩", "glide_plane": "{111}", "defect": "Pd in place of Rh", "series": ["Substitutes for Rh, and its vacancy, at the 1/2⟨110⟩ edge dislocation in Rh, by defect", "Pd in place of Rh at the dislocations of Rh, by dislocation", "Substitutional Pd at the 1/2⟨110⟩ edge dislocation in fcc elements, by host"], "definition": "The defect's energy in the perfect crystal less that at its best place found at the core, each over the same cell without it, so that a positive value means attraction. The defect is defined by the atoms added and removed, and may take any shape.", "cell": "A periodic cell of 744 atoms, 9.3 Å long along the line, has two straight dislocations of opposite sign. Each lies 24 Å from the nearest other, and the cell was strained to cancel its mean normal stresses across the line, which leaves shear stresses of up to 1.4 GPa. Like dislocations repeat every 42 Å on a glide plane, which makes a split or spread core narrower than a lone one. One dislocation takes the defect.", "method": "Plane-wave PAW DFT in our DFT code, at 0 K, with no vibrations or spin–orbit coupling. Every run has a cutoff of 330 eV (the middle of its fade, and below the program's default for many elements), with our DFT code's larger frozen core for Rh, and Gaussian smearing of 0.25 eV. PBEsol relaxed the structures, at its own lattice. The values in r²SCAN and RPBE are single points on those, scaled to each one's own volume. Each supercell's energy follows our DFT code's search for lower electronic states, magnetic ones included. The reference is a perfect supercell of 288 atoms with the same length along the line. Forces are under 0.02 eV/Å, with the atoms over 11 Å across the line from the defect held, on a 1×1×2 k-mesh that is shifted by a quarter step. Half-shifted meshes of 2×2×7 and 3×3×7 in the two cells, run from the same moments with no new search, change PBEsol's binding by +0.02 eV, which is added to each method's value. They also decide between places within 0.08 eV.", "search": "At the core the learned potential PET-MAD made 47 relaxations, from unlike sites and from random leaps. DFT relaxed 5 structures: the lowest of those and some sites picked for their strain or bonding. The perfect crystal was searched likewise, with 1 in DFT.", "known_errors": "This kind of calculation narrowly missed its check against measurements. r²SCAN gave 9 of 13 bindings within a factor of 1.5 (median error 18%), while H in Al, N in Fe, O in Ta and Ag in Al were 36 to 70% too weak. Differences between like cases had 13 of 16 signs right, but a median error of 53%, where 50% was allowed. That covers only the hosts Al, Fe, Ni, Cu, Ag, Ta and W. In a test with embedded-atom potentials, this cell bound a vacancy 16% more strongly in Al and 26% more strongly in Cu than a cell over twice as wide. In 5 DFT repeats, a line at least half as long again changed the binding by 0.015 eV (3%) on average. In 11 random cases, a search twice as wide and from another seed changed none by over 0.03 eV (3%). On nine bindings in Al, Cu, Mo and W, eight of them in smaller cells, r²SCAN in VASP differed by 0.012 eV (2%) on average, and by at most 0.035 eV (9%). On 27 in Al, Nb and Ta it differed by 0.029 eV (4%) on average, and most for Fe, whose moments differed too: by 0.12 eV (14%) in Ta, and by 0.23 eV in Nb, where our DFT code found no binding. In 58 tests of r²SCAN, PBEsol and RPBE on small cells, these settings gave forces within 0.5% of those at 600 eV with the default cores.", "binding_energy_eV": {"PBEsol": 0.23, "r²SCAN": 0.25, "RPBE": 0.24}, "agreement": "All find attraction. They span 0.02 eV, or 8% of their mean size.", "by_place": {"about": "PBEsol's binding at each unlike place that it relaxed, on the relaxations' mesh, plus the finer meshes' change of the best place's binding. So the other rows can be 0.1 eV off.", "columns": ["x from the core's middle (Å)", "y", "the clean site's volume (% over the crystal's)", "nearest atoms", "binding (eV)"], "rows": [[-4.2, 1.3, 7.6, "13 Rh at 2.61–3.13 Å", 0.23], [-5.6, 1.4, 6.7, "13 Rh at 2.62–3.23 Å", 0.21], [-4.9, -0.9, -2.3, "11 Rh at 2.55–2.73 Å", 0.05], [18.4, -0.3, 0.0, "12 Rh at 2.69–2.71 Å", 0.0, "between the dislocations"], [-3.7, -3.1, -3.2, "12 Rh at 2.59–2.74 Å", -0.05]]}, "structures_in_PBEsol": {"about": "Of the main states. Atoms are given in Å from the guest, with z along the line, and at the core y normal to {111}. The crystal's nearest neighbours are 2.67 Å apart. A Löwdin charge depends on its basis, and suits only a comparison of the two places.", "clean_core": {"atoms_unlike_the_crystal's_by_common_neighbour_analysis_in_4.63_ang_of_line": {"hcp": 10, "other": 8}}, "at_the_core": {"ang_from_the_core's_middle": 4.4, "side": "away from the extra half-plane (stretched)", "clean_site's_Voronoi_volume_percent_over_the_crystal's": 7.6, "nearest_atoms": "13 Rh at 2.61–3.13 Å", "ang_off_its_site": 0.03, "host_atoms_that_moved_over_0.3_bonds": 0, "Lowdin_charge_e": 0.22, "moment_added_to_the_cell_muB": 0.0, "atoms": ["Pd 0.00 0.00 0.00", "Rh 0.53 -2.28 -1.15", "Rh -1.37 2.20 0.63", "Rh -0.74 -2.25 1.23", "Rh -1.48 0.04 2.25", "Rh 1.52 2.11 0.69", "Rh 1.52 -0.02 -2.24", "Rh 0.06 2.14 -1.68", "Rh -1.49 0.05 -2.42", "Rh 1.52 -0.03 2.41", "Rh -2.92 0.11 -0.14", "Rh 2.97 -0.03 0.11", "Rh 1.79 -2.25 1.13", "Rh -2.00 -2.16 -1.05", "Rh 0.06 2.11 2.96", "Rh 2.93 2.09 -1.61", "Rh -2.75 2.26 -1.71", "Rh 3.06 -2.24 -1.22"]}, "in_the_perfect_crystal": {"nearest_atoms": "12 Rh at 2.69 Å", "ang_off_its_site": 0.0, "host_atoms_that_moved_over_0.3_bonds": 0, "Lowdin_charge_e": 0.25, "moment_added_to_the_cell_muB": 0.0, "atoms": ["Pd 0.00 0.00 0.00", "Rh -1.35 0.00 2.33", "Rh -1.35 0.00 -2.33", "Rh 1.35 0.00 2.33", "Rh 1.35 0.00 -2.33", "Rh 1.35 -2.20 -0.78", "Rh -1.35 2.20 0.78", "Rh 0.00 2.20 -1.55", "Rh -1.35 -2.20 -0.78", "Rh 2.69 0.00 0.00", "Rh 1.35 2.20 0.78", "Rh 0.00 -2.20 1.55", "Rh -2.69 0.00 0.00", "Rh 0.00 2.18 3.08", "Rh 0.00 -2.18 -3.08", "Rh -2.67 2.18 -1.54", "Rh 2.67 2.18 -1.54", "Rh -2.67 -2.18 1.54", "Rh 2.67 -2.18 1.54"]}}, "run_times": ["PBEsol relaxation of the host alone in the dipole's cell, with a search for lower electronic states, in our DFT code (744 atoms): 226 s on one H200.", "a search of a defect's sites and shapes, with the learned potential PET-MAD, 2 runs (288 to 744 atoms): 116 to 123 s each on 16 vCPUs (AMD EPYC).", "PBEsol relaxation of the defect in the dipole's cell, with a search for lower electronic states, in our DFT code, 5 runs (744 atoms): 221 to 230 s each on one H100.", "PBEsol single point of the host alone in the dipole's cell, on a finer mesh, in our DFT code (744 atoms): 194 s on one H200.", "PBEsol single point of the defect in the dipole's cell, on a finer mesh, in our DFT code, which lacked memory, which ended unfinished, 2 runs: 3 to 4 s each on 32 vCPUs (Intel Xeon).", "PBEsol single point of the host alone in the dipole's cell, on a finer mesh, in our DFT code (744 atoms): 136 s on one H100.", "PBEsol single point of the defect in the dipole's cell, on a finer mesh, in our DFT code, 2 runs (744 atoms): 232 to 234 s each on one H100.", "r²SCAN single point of the defect in the dipole's cell, with a search for lower electronic states, in our DFT code (744 atoms): 395 s on one H100.", "r²SCAN single point of the host alone in the dipole's cell, with a search for lower electronic states, in our DFT code (744 atoms): 344 s on one H200.", "RPBE single point of the defect in the dipole's cell, with a search for lower electronic states, in our DFT code (744 atoms): 210 s on one H100.", "RPBE single point of the host alone in the dipole's cell, with a search for lower electronic states, in our DFT code (744 atoms): 210 s on one H200.", "PBEsol relaxation of the host alone in the perfect supercell, with a search for lower electronic states, in our DFT code (288 atoms): 783 s on 16 vCPUs (AMD EPYC).", "PBEsol relaxation of the defect in the perfect supercell, with a search for lower electronic states, in our DFT code (288 atoms): 1,764 s on 16 vCPUs (AMD EPYC).", "PBEsol single point of the host alone in the perfect supercell, on a finer mesh, in our DFT code (288 atoms): 35 s on one H200.", "PBEsol single point of the defect in the perfect supercell, on a finer mesh, in our DFT code (288 atoms): 36 s on one H100.", "r²SCAN single point of the defect in the perfect supercell, with a search for lower electronic states, in our DFT code (288 atoms): 46 s on one H100.", "r²SCAN single point of the host alone in the perfect supercell, with a search for lower electronic states, in our DFT code (288 atoms): 1,391 s on 16 vCPUs (AMD EPYC).", "RPBE single point of the defect in the perfect supercell, with a search for lower electronic states, in our DFT code (288 atoms): 29 s on one H100.", "RPBE single point of the host alone in the perfect supercell, with a search for lower electronic states, in our DFT code (288 atoms): 789 s on 16 vCPUs (AMD EPYC)."]}